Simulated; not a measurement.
{"series": "Adsorption of iPrOH on hydroxylated HfO₂", "what_changes": "its form and face", "about": "These values are gathered from the members' own records, and the series may have further members that aren't given here. A pair of members is compared in the methods that have both. The methods disagree on it if two put it in opposite orders, each by more than any stated margin, and it's otherwise too close to tell if one is within that margin. Signs are counted likewise. A percentage is null where the mean size is within the margin. Agreement between methods doesn't show that they're right.", "quantities": [{"quantity": "adsorption energy, in eV", "methods_and_checks": ["Plane-wave PAW DFT, with one adsorbate in a periodic slab's cell. A learned potential proposed the poses, r²SCAN+rVV10 relaxed the best, and the other functionals took its lowest structure, which they relaxed again on metals and left as it was elsewhere, so another form may be lower in them. Each value is for the lowest structure found in which the adsorbate stays whole, counted from the clean slab and the free adsorbate, and is negative for binding. A member that reacted in every start, or in effect in its lowest structure, is missing. Reactions weren't searched for and no barrier was calculated, so a member with no remark on a lower product may be only metastable too. Members can also differ in their cell, as each one's coverage shows, and unlike surfaces in their slab's thickness and in how fully they're ended."], "members": [{"member": "hydroxylated monoclinic HfO₂(-111), with 2.3 terminal OH and 2.3 bridging OH per nm²", "note": "0.8 per nm²; O bonded to the surface's Hf at 2.27 Å, hydrogen-bonded; its class is unchecked against measurements", "r²SCAN+rVV10": -1.53, "rev-vdW-DF2": -1.34, "RPBE-D3": -1.25, "HSE06-D3": -1.51, "ωB97M-V": -1.57}, {"member": "hydroxylated monoclinic HfO₂(001), with 7.6 bridging OH per nm²", "note": "0.9 per nm²; O bonded to the surface's Hf at 2.34 Å, hydrogen-bonded; its class is unchecked against measurements", "r²SCAN+rVV10": -1.28, "rev-vdW-DF2": -1.1, "RPBE-D3": -1.01, "HSE06-D3": -1.21, "ωB97M-V": -1.3}, {"member": "amorphous HfO₂ with 6.7 OH per nm²", "note": "0.8 per nm²; O bonded to the surface's Hf at 2.39 Å, reaching below the outermost atoms; its class is unchecked against measurements", "r²SCAN+rVV10": -1.25, "rev-vdW-DF2": -1.06, "RPBE-D3": -1.07, "HSE06-D3": -1.26, "ωB97M-V": -1.32}], "agreement": {"margin": 0.05, "all methods": {"on_each_member's_sign": {"agree": 3, "disagree": 0}, "on_each_pair's_order": {"agree": 2, "disagree": 0, "too_close_to_tell": 1}}, "rev-vdW-DF2 against r²SCAN+rVV10": {"on_each_member's_sign": {"agree": 3, "disagree": 0}, "on_each_pair's_order": {"agree": 2, "disagree": 0, "too_close_to_tell": 1}, "mean_difference": 0.187, "mean_absolute_difference_as_percent_of_the_mean_size": 13.8, "mean_absolute_difference_in_changes_between_members_as_percent_of_their_mean_size": 3.6}, "RPBE-D3 against r²SCAN+rVV10": {"on_each_member's_sign": {"agree": 3, "disagree": 0}, "on_each_pair's_order": {"agree": 2, "disagree": 0, "too_close_to_tell": 1}, "mean_difference": 0.243, "mean_absolute_difference_as_percent_of_the_mean_size": 18.0, "mean_absolute_difference_in_changes_between_members_as_percent_of_their_mean_size": 35.7}, "HSE06-D3 against r²SCAN+rVV10": {"on_each_member's_sign": {"agree": 3, "disagree": 0}, "on_each_pair's_order": {"agree": 2, "disagree": 0, "too_close_to_tell": 1}, "mean_difference": 0.0267, "mean_absolute_difference_as_percent_of_the_mean_size": 2.5, "mean_absolute_difference_in_changes_between_members_as_percent_of_their_mean_size": 28.6}, "ωB97M-V against r²SCAN+rVV10": {"on_each_member's_sign": {"agree": 3, "disagree": 0}, "on_each_pair's_order": {"agree": 2, "disagree": 0, "too_close_to_tell": 1}, "mean_difference": -0.0433, "mean_absolute_difference_as_percent_of_the_mean_size": 3.2, "mean_absolute_difference_in_changes_between_members_as_percent_of_their_mean_size": 17.9}}}]}